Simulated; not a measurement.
{"property": "how strain changes a point defect's energies", "host": "monoclinic HfO2", "formula": "HfO2", "defect": "Sr on a site of Hf paired with an interstitial F", "symbol": "Sr_Hf–F_i", "method": "Plane-wave PAW DFT, in a supercell of 144 sites with one k-point away from Γ, Gaussian smearing of 0.01 eV and no symmetry, at 0 K and without vibrations, dispersion or spin–orbit coupling. Each charge starts from its own lowest site, structure and spin, which a search of many sites, rebonded shapes and random moves had found in r²SCAN and HSE06, without strain and with an older build. HSE06 relaxed the atoms to 0.005 eV/Å without strain, and to 0.01 at each strain of the series. DD-r²SCAN and r²SCAN each moved the atoms again, without strain. Each method has its own lattice and elastic constants, and its cutoff's middle is 510 eV in HSE06, 570 eV in DD-r²SCAN and 570 eV in r²SCAN. DD-r²SCAN is a dielectric-dependent global hybrid on r²SCAN, whose 22.0% of exact exchange is the inverse of r²SCAN's optical permittivity. Each relaxed cell was searched for lower electronic states. A strained one starts from the unstrained structure and magnetic order, so another form may come lower under strain. Dipoles come from the stress less the perfect supercell's, averaged over the defect's own symmetry. Charged formation energies have Kumagai and Oba's correction, with r²SCAN's static permittivity and its slope in the strain. Their dipoles take the band edge's own slope, in place of the program's estimated offset.", "known_error": "Against measurements, and as a share of their mean size, HSE06 missed the volumes of 12 dopants in Si, Ge, GaAs and diamond by 20% on average, the pressure shifts of 16 levels in Si, Ge, GaAs and InP by 19%, and the traceless dipoles of 6 defects in Si and diamond by 26%, with every clear sign right. Most of those levels' shifts are largely the band's own. No other host was checked, and so no oxide or nitride.", "definitions": "Strain and stress are positive in tension. The conventional cell's a lies along x and its b in the plane of x and y, and tensors are listed as xx, yy, zz, yz, xz and xy. The elastic dipole is minus the formation energy's slope in the strain, with the atoms' chemical potentials fixed. The relaxation volume is that energy's slope in the pressure, where 1 Å³ is 6.24 meV/GPa. It's the crystal's change of volume at a fixed number of sites. An atom's listed neighbours are only its nearest, and may leave out bonds that are over about a tenth longer. A charged defect's values depend on where its electrons go, and have the Fermi level tied to the valence band's top unless they name the conduction band. Where a strain splits either edge, dipoles and slopes take its mean, while the series takes the highest valence state and the lowest conduction one. Under biaxial strain the crystal is a film on the named plane with a free face, and under uniaxial stress a bar along the named direction with free sides, both by linear elasticity. The values hold only for the printed form and its copies under the host's symmetry. Any form on an unlike site or along an unlike bond wasn't strained, though it can lie close in energy and have slopes of the other sign.", "notes": ["By the search it can also take the charge -1 and 0, at which it wasn't strained.", "At a biaxial strain of -2% in HSE06, the charge -3 may have changed its form, as an atom moved 0.45 Å."], "host_crystal": {"space_group": "P2_1/c", "a_b_c_Å": {"HSE06": [5.127, 5.174, 5.302], "DD-r²SCAN": [5.102, 5.164, 5.274], "r²SCAN": [5.113, 5.182, 5.295]}, "β_in_HSE06_degrees": 99.6, "volume_per_atom_Å3": {"HSE06": 11.56, "DD-r²SCAN": 11.42, "r²SCAN": 11.53}, "bulk_modulus_GPa": {"HSE06": 209, "DD-r²SCAN": 202, "r²SCAN": 195}, "elastic_constants_in_HSE06_GPa": {"C11": 358, "C12": 180, "C13": 107, "C15": 45, "C22": 421, "C23": 174, "C25": -9, "C33": 305, "C35": 2, "C44": 97, "C46": -11, "C55": 101, "C66": 141}, "band_gap_eV": {"HSE06": 5.72, "DD-r²SCAN": 6.59, "r²SCAN": 4.59}, "gap_under_pressure_meV_per_GPa": {"HSE06": 0.4, "DD-r²SCAN": 7.8, "r²SCAN": 5.4}, "dipole_to_add_per_unit_charge_for_the_conduction_band_in_HSE06_eV": [0.9, 1.7, -2.1, 0.0, -2.7, 0.0]}, "states": [{"charge": -3, "net_spin_μB": 0, "structure_in_HSE06": {"point_group_within_0.1_Å": "1", "in_words": "One Sr has 7 O at 2.30 to 2.52 Å, 1 F at 2.49 Å and 1 Hf at 3.27 Å, and lies 0.20 Å from a site of Hf, which in the perfect crystal has 7 neighbours at a mean 2.15 Å. One F lies between the sites, with 2 Hf at 2.21 to 2.23 Å, 4 O at 2.36 to 2.42 Å and 1 Sr at 2.49 Å. One O has 2 Hf at 1.97 to 2.06 Å and 1 Sr at 2.40 Å, and lies 0.93 Å from a site of O, which in the perfect crystal has 3 neighbours at a mean 2.08 Å. The host's other largest moves are O by 0.38 Å and O by 0.35 Å.", "nearest_atoms_Å": ["Sr -1.27 -0.65 -0.02", "O 0.18 1.03 0.91", "F 1.06 -0.34 -0.85", "Hf 1.44 1.78 -0.40", "Hf 1.02 -0.26 2.27", "Hf 1.89 -0.33 -2.92", "O -0.28 -2.61 -0.69", "O 2.68 -1.89 -1.62", "O -2.16 0.88 -1.55", "O -0.54 -1.50 2.08", "O 0.83 1.37 -2.46", "O -0.26 0.98 3.27", "O 3.17 0.73 -1.39", "O -2.67 0.90 1.31", "O -2.62 -1.90 -1.73", "O -3.08 -1.96 1.12"]}, "Bader_charges_and_volumes_in_HSE06": "Sr +1.59 e and 13.7 Å³; F -0.82 e and 10.0 Å³; O -1.34 e and 12.0 Å³; the perfect host's Hf +2.77 e and 9.8 Å³; the perfect host's O -1.39 e and 12.5 Å³", "elastic_dipole_eV": {"HSE06": [27.9, 20.9, 18.7, -0.7, 2.8, -4.1], "DD-r²SCAN": [30.1, 20.4, 23.8, -0.9, 2.7, -3.9], "r²SCAN": [29.0, 20.3, 22.5, -0.8, 2.7, -3.8]}, "relaxation_volume_Å3": {"HSE06": 17.0, "DD-r²SCAN": 20.3, "r²SCAN": 20.1}, "relaxation_volume_with_the_Fermi_level_at_the_conduction_band_Å3": {"HSE06": 16.9, "DD-r²SCAN": 16.6, "r²SCAN": 17.5}, "slopes_of_the_formation_energy": {"meV_per_%_of_biaxial_strain": {"(0 0 1)": {"HSE06": -306, "DD-r²SCAN": -271, "r²SCAN": -270}}, "meV_per_%_of_strain_under_uniaxial_stress": {"[1 0 0]": {"HSE06": -161, "DD-r²SCAN": -189, "r²SCAN": -176}}}}], "agreement_of_the_methods": "Each of the defect's volumes and slopes has 3 methods. Of the 4 that aren't close to zero, they agree on every sign, and their range is a median 13% of the largest size.", "series_in_HSE06": {"hydrostatic_pressure": {"volume_change_%": [-1.5, 0.0, 1.5], "pressure_GPa": [3.05, 0.0, -3.16], "band_gap_eV": [5.732, 5.718, 5.723], "charge_-3": {"change_in_formation_energy_meV": [364, 0, -308], "mean_distance_from_Sr_to_its_7_nearest_O_Å": [2.405, 2.417, 2.43], "mean_distance_from_F_to_its_2_nearest_Hf_Å": [2.209, 2.215, 2.219]}}, "biaxial_strain_on_(0 0 1)": {"strain_%": [-2.0, -1.0, 0.0, 1.0, 2.0], "stress_GPa": [-8.91, -4.41, 0.0, 4.24, 8.28], "volume_change_per_unit_strain": 1.08, "band_gap_eV": [5.882, 5.782, 5.718, 5.67, 5.63], "rise_of_the_valence_top_beyond_its_mean_slope_meV": [-37, -8, 0, -7, -28], "charge_-3": {"change_in_formation_energy_meV": [599, 310, 0, -289, -558], "mean_distance_from_Sr_to_its_7_nearest_O_Å": [2.413, 2.409, 2.417, 2.426, 2.436], "mean_distance_from_F_to_its_2_nearest_Hf_Å": [2.426, 2.23, 2.215, 2.213, 2.217]}}, "uniaxial_stress_along_[1 0 0]": {"strain_%": [-1.0, 0.0, 1.0], "stress_GPa": [-2.48, 0.0, 2.59], "volume_change_per_unit_strain": 0.49, "band_gap_eV": [5.737, 5.718, 5.7], "charge_-3": {"change_in_formation_energy_meV": [163, 0, -161], "mean_distance_from_Sr_to_its_7_nearest_O_Å": [2.415, 2.417, 2.419], "mean_distance_from_F_to_its_2_nearest_Hf_Å": [2.216, 2.215, 2.214]}}}, "run_times": ["HSE06 relaxation and search for lower states of the perfect supercell, in the DFT code (144 atoms): 42 s on one H200.", "HSE06 relaxation and search for lower states, in the DFT code (145 atoms): 41 s on one H100.", "HSE06 relaxations and searches for lower states under strain of the perfect supercell, in the DFT code, 2 runs (144 atoms): 76 to 92 s each on one H200.", "HSE06 relaxations and searches for lower states under strain of the perfect supercell, in the DFT code (144 atoms): 138 s on one H100.", "HSE06 relaxations and searches for lower states under strain, in the DFT code (145 atoms): 339 s on one H100.", "DD-r²SCAN relaxation and search for lower states of the perfect supercell, in the DFT code (144 atoms): 56 s on one H200.", "DD-r²SCAN relaxation and search for lower states, in the DFT code (145 atoms): 58 s on one H100.", "r²SCAN relaxation and search for lower states of the perfect supercell, in the DFT code (144 atoms): 178 s on 16 vCPUs (AMD EPYC).", "r²SCAN relaxation and search for lower states, in the DFT code (145 atoms): 248 s on 16 vCPUs (Intel Xeon 6975P-C)."]}